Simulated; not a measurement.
{"formula": "AlSnO(BO3)", "space_group": "Pnma", "property": "lattice thermal conductivity", "of": {"temperature_K": 600}, "method": {"name": "the phonons' Boltzmann equation with three-phonon, four-phonon and isotope scattering, and wave-like tunnelling between branches, on forces from r²SCAN", "program": "The DFT code, phono3py 4.13 and FourPhonon 1.3, with our own scripts for the force constants", "known_error": "In our test of r²SCAN near 300 K on 44 crystals that are bonded in three dimensions, it lay typically 13% above single crystals' measured values and 50% above polycrystals', and one in ten was off by a factor of 2."}, "notes": ["The crystal is taken as perfectly ordered, and any mixing of its elements on one kind of site, as in a solid solution, would usually lower the conductivity, and greatly if their masses differ widely.", "The conductivity is a mean over directions, for the perfect lattice as it is at 0 K, whether or not that survives to this temperature.", "The force constants were fitted to the forces in 50 randomly displaced supercells, with Born charges found by perturbation theory with r²SCAN.", "The strongest bonds set the cubic forces' share, which says little of a loosely held atom.", "The carriers' medians are weighted by the heat that each mode carries, and that of the free path needn't be the product of the other two. These medians follow whichever modes still carry the heat, so more scattering can raise them.", "Branches are counted from the lowest at each wavevector.", "The phonons' mesh has 175 wavevectors, and a listed mode's share of the heat is that of all its equivalent wavevectors together. The modes nearest Γ also stand for the longer waves that the mesh misses, so their shares, and those of the lowest frequencies, depend on the mesh.", "Tunnelling between branches is in the conductivity, and is left out of the shares of the heat and of the medians.", "An element's sites are numbered in the order in which the structure lists them.", "Wavevectors q are in the reciprocal axes of the conventional cell.", "The values leave out spin–orbit coupling.", "The remaining notes are on the crystal's structure and ground state.", "The gap in r²SCAN is typically 20 to 30% too narrow, by our tests."], "values": {"conductivity_W_per_m_K": 3.8, "conductivity_by_axis_W_per_m_K": {"a": 3.2, "b": 5.0, "c": 3.2}, "isotopically_pure_conductivity_W_per_m_K": 3.9, "conductivity_in_100_nm_grains_W_per_m_K": 3.0, "conductivity_by_axis_within_one_100_nm_grain_W_per_m_K": {"a": 2.5, "b": 4.0, "c": 2.5}, "frequency_below_which_heat_is_carried_in_100_nm_grains_cm-1": {"50%": 74, "90%": 402}, "percent_of_heat_by_the_lowest_three_branches_in_100_nm_grains": 64, "lattice_thermal_diffusivity_mm2_per_s": 1.2, "isochoric_heat_capacity_MJ_per_m3_K": 3.13, "heat_carriers": {"median_free_path_nm": 23, "median_speed_km_per_s": 3.3, "median_lifetime_ps": 7.2, "percent_of_heat_capacity_that_carries_half_the_heat": 0.54}, "frequency_below_which_heat_is_carried_cm-1": {"50%": 66, "90%": 338}, "percent_of_heat_by_frequency_cm-1": {"0 to 50": 34, "50 to 100": 41, "100 to 150": 5, "150 to 200": 4, "200 to 250": 2, "250 to 300": 2, "300 to 350": 2, "350 to 400": 2, "400 to 450": 2, "450 to 500": 2, "over 500": 4}, "percent_of_heat_by_branch": {"1": 30, "2": 24, "3": 19, "4": 2, "5": 1, "6": 0, "7 to 84": 23}, "modes_that_carry_the_most_heat": [{"branch": 1, "at": "q = (1/5, 1/7, 1/5)", "equivalent_wavevectors": 8, "frequency_cm-1": 47, "speed_km_per_s": 3.5, "lifetime_ps": 16, "percent_of_heat": 5.2}, {"branch": 3, "at": "q = (0, 1/7, 0)", "equivalent_wavevectors": 2, "frequency_cm-1": 60, "speed_km_per_s": 6.1, "lifetime_ps": 13, "percent_of_heat": 4.0}, {"branch": 3, "at": "q = (0, 0, 1/5)", "equivalent_wavevectors": 2, "frequency_cm-1": 48, "speed_km_per_s": 5.2, "lifetime_ps": 15, "percent_of_heat": 3.4}, {"branch": 2, "at": "q = (0, 0, 1/5)", "equivalent_wavevectors": 2, "frequency_cm-1": 38, "speed_km_per_s": 4.1, "lifetime_ps": 22, "percent_of_heat": 3.3}, {"branch": 1, "at": "q = (1/5, 0, 0)", "equivalent_wavevectors": 2, "frequency_cm-1": 37, "speed_km_per_s": 3.8, "lifetime_ps": 24, "percent_of_heat": 3.3}, {"branch": 2, "at": "q = (0, 1/7, 0)", "equivalent_wavevectors": 2, "frequency_cm-1": 38, "speed_km_per_s": 4.4, "lifetime_ps": 20, "percent_of_heat": 3.1}, {"branch": 2, "at": "q = (1/5, 0, 1/5)", "equivalent_wavevectors": 4, "frequency_cm-1": 51, "speed_km_per_s": 3.6, "lifetime_ps": 16, "percent_of_heat": 3.0}, {"branch": 1, "at": "q = (0, 1/7, 0)", "equivalent_wavevectors": 2, "frequency_cm-1": 34, "speed_km_per_s": 3.7, "lifetime_ps": 24, "percent_of_heat": 2.8}], "heat_capacity_weighted_anharmonic_linewidth_percent_of_frequency": 2.8, "cubic_forces_at_classical_thermal_displacements_percent_of_harmonic": 17, "four_phonon_percent_of_heat_carrying_phonons_scattering": 8, "tunnelling_percent_of_conductivity": 18}, "structure": {"cell": {"a": 7.226, "b": 5.69, "c": 7.746}, "sites": [["Al", "4a", 0, 0, 0], ["Sn", "4c", 0.0933, 0.25, 0.3618], ["B", "4c", 0.2743, 0.25, 0.7646], ["O", "4c", 0.1572, 0.25, 0.9034], ["O", "4c", 0.4009, 0.25, 0.3808], ["O", "8d", 0.1637, 0.5419, 0.1928]], "relaxed_in": "r²SCAN", "starting_structure": "a guess, made by putting other elements into another crystal's structure, and relaxing or resizing it with learned potentials"}, "ground_state": {"method": "r²SCAN", "program": "dft", "energy_above_hull_meV_per_atom": 0, "magnetic_order": "none"}, "notes_on_the_results": {"notes": ["The conductivity would be 7% higher without four-phonon scattering, and unchanged in the relaxation-time approximation.", "Our own correction for the longest sound waves, which phono3py's mesh samples poorly, gives 15% of the conductivity.", "The grains' walls are taken to scatter every phonon. The conductivity in grains includes 0.67 W/(m K) of tunnelling, which was calculated again with the walls' scattering added to the modes' widths. The values by axis within one grain include tunnelling.", "Tunnelling isn't calculated again for the mean values without four-phonon scattering and with one isotope of each element, but is held at 0.67 W/(m K).", "By the fitted force constants, the lowest optical mode at Γ is 88 cm⁻¹, moving the atoms mostly along a, with 98% of its kinetic energy on Sn; and the lowest mode of the waves that double the cell, at q = (1/2, 0, 1/2), is 61 cm⁻¹, with 57% of its kinetic energy on Sn, 25% on O (11% on O3) and 15% on Al. A mode can be low because its atoms are heavy, so these shares needn't show which atom is held most loosely.", "A separate calculation of its harmonic spectrum, by frozen waves, found no imaginary mode at its own wavevectors."]}, "run_times": {"this_property": ["Drawing of randomly displaced supercells: 3 s on 4 vCPUs (AMD EPYC).", "r²SCAN single point, 54 runs: from 8 s (84 atoms, 4 k-points) to 34 s (140 atoms, 2×2×2 k-mesh) on 16 vCPUs (AMD EPYC), summing to 14 min.", "r²SCAN DFPT permittivity and Born charges with their ground state (28 atoms, 36 k-points, further k-points of its own for the field's response): 18 s on 16 vCPUs (AMD EPYC).", "phono3py and FourPhonon, phonon Boltzmann transport with three-phonon scattering and randomly sampled four-phonon processes, after a fit of force constants to given forces (28 atoms, 175 three-phonon q-points): 9.2 min on 16 vCPUs (AMD EPYC).", "Together these used 6.3 vCPU-hours."]}}